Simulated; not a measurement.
{"property": "how strain changes a point defect's energies", "host": "bixbyite Y2O3", "formula": "Y2O3", "defect": "Cl on a site of O", "symbol": "Cl_O", "method": "Plane-wave PAW DFT in our DFT code, in a supercell of 160 sites with one k-point away from Γ, Gaussian smearing of 0.01 eV and no symmetry, at 0 K and without vibrations, dispersion or spin–orbit coupling. Each charge starts from its own lowest site, structure and spin, which a search of many sites, rebonded shapes and random moves had found in r²SCAN and HSE06, without strain and with an older build. HSE06 relaxed the atoms to 0.005 eV/Å without strain, and to 0.01 at each strain of the series. DD-r²SCAN and r²SCAN each moved the atoms again, without strain. Each method has its own lattice and elastic constants, and its cutoff's middle is 510 eV in HSE06, 570 eV in DD-r²SCAN and 570 eV in r²SCAN. DD-r²SCAN is a dielectric-dependent global hybrid on r²SCAN, whose 26.7% of exact exchange is the inverse of r²SCAN's optical permittivity. Each relaxed cell was searched for lower electronic states, with an open shell's net spin held. A strained one starts from the unstrained structure and magnetic order, so another form may come lower under strain. Dipoles come from the stress less the perfect supercell's, averaged over the defect's own symmetry. Charged formation energies have Kumagai and Oba's correction, with r²SCAN's static permittivity and its slope in the strain. Their dipoles take the band edge's own slope, in place of the program's estimated offset.", "known_error": "Against measurements, and as a share of their mean size, HSE06 missed the volumes of 12 dopants in Si, Ge, GaAs and diamond by 20% on average, the pressure shifts of 16 levels in Si, Ge, GaAs and InP by 19%, and the traceless dipoles of 6 defects in Si and diamond by 26%, with every clear sign right. Most of those levels' shifts are largely the band's own. No other host was checked, and so no oxide or nitride.", "definitions": "Strain and stress are positive in tension. The conventional cell's a lies along x and its b in the plane of x and y, and tensors are listed as xx, yy, zz, yz, xz and xy. The elastic dipole is minus the formation energy's slope in the strain, with the atoms' chemical potentials fixed. The relaxation volume is that energy's slope in the pressure, where 1 Å³ is 6.24 meV/GPa. It's the crystal's change of volume at a fixed number of sites. An atom's listed neighbours are only its nearest, and may leave out bonds that are over about a tenth longer. A charged defect's values depend on where its electrons go, and have the Fermi level tied to the valence band's top unless they name the conduction band. Where a strain splits either edge, dipoles and slopes take its mean, while the series takes the highest valence state and the lowest conduction one. Under biaxial strain the crystal is a film on the named plane with a free face, and under uniaxial stress a bar along the named direction with free sides, both by linear elasticity. Slopes are for the printed orientation under each equivalent plane or direction. The series takes at each sign the one that lowers the energy most, as if the defect could turn. Each charge is oriented and turned by itself, so the difference of two charges' printed slopes needn't be a level's. The values hold only for the printed form and its copies under the host's symmetry. Any form on an unlike site or along an unlike bond wasn't strained, though it can lie close in energy and have slopes of the other sign.", "notes": ["All the methods share a supercell and k-point that needn't have the host's symmetry. Where an unpaired electron has nearly equal orbitals to choose from, that can pick one or turn the dipole."], "host_crystal": {"space_group": "Ia-3", "a_b_c_Å": {"HSE06": [10.587, 10.587, 10.587], "DD-r²SCAN": [10.566, 10.566, 10.566], "r²SCAN": [10.609, 10.609, 10.609]}, "volume_per_atom_Å3": {"HSE06": 14.83, "DD-r²SCAN": 14.75, "r²SCAN": 14.93}, "bulk_modulus_GPa": {"HSE06": 149, "DD-r²SCAN": 156, "r²SCAN": 149}, "elastic_constants_in_HSE06_GPa": {"C11": 226, "C12": 110, "C44": 76}, "band_gap_eV": {"HSE06": 5.69, "DD-r²SCAN": 6.87, "r²SCAN": 4.67}, "gap_under_pressure_meV_per_GPa": {"HSE06": 28.9, "DD-r²SCAN": 29.2, "r²SCAN": 27.2}, "dipole_to_add_per_unit_charge_for_the_conduction_band_in_HSE06_eV": [4.3, 4.3, 4.3, 0.0, 0.0, 0.0]}, "states": [{"charge": 1, "net_spin_μB": 0, "structure_in_HSE06": {"point_group_within_0.1_Å": "1", "in_words": "One Cl has 3 Y at 2.52 to 2.60 Å, 1 Y at 2.76 Å and 2 O at 2.86 to 2.91 Å, and lies 0.34 Å from a site of O, which in the perfect crystal has 4 neighbours at a mean 2.28 Å. The host's other largest moves are Y by 0.36 Å, Y by 0.34 Å and Y by 0.31 Å.", "nearest_atoms_Å": ["Cl 0.00 0.00 0.00", "Y 2.04 1.07 -1.00", "Y -1.46 0.65 2.03", "Y -1.46 -1.96 -0.87", "Y 1.46 -1.79 1.50", "O 0.25 2.10 -1.93", "O -2.75 -0.72 0.58"]}, "Bader_charges_and_volumes_in_HSE06": "Cl -0.78 e and 23.1 Å³; the perfect host's O -1.49 e and 16.2 Å³; the perfect host's Y +2.23 e and 12.8 Å³", "elastic_dipole_eV": {"HSE06": [12.9, 9.8, 10.4, -0.1, -3.9, 4.9], "DD-r²SCAN": [13.2, 10.1, 10.7, -0.2, -4.1, 5.2], "r²SCAN": [12.8, 9.8, 10.4, -0.2, -3.9, 4.9]}, "relaxation_volume_Å3": {"HSE06": 11.9, "DD-r²SCAN": 11.6, "r²SCAN": 11.8}, "relaxation_volume_with_the_Fermi_level_at_the_conduction_band_Å3": {"HSE06": 16.5, "DD-r²SCAN": 16.3, "r²SCAN": 16.2}, "slopes_of_the_formation_energy": {"meV_per_%_of_biaxial_strain": {"(0 0 1)": {"HSE06": -124, "DD-r²SCAN": -126, "r²SCAN": -121}, "(0 1 0)": {"HSE06": -137, "DD-r²SCAN": -139, "r²SCAN": -134}, "(1 0 0)": {"HSE06": -76, "DD-r²SCAN": -76, "r²SCAN": -74}}, "meV_per_%_of_strain_under_uniaxial_stress": {"[1 1 0]": {"HSE06": -109, "DD-r²SCAN": -113, "r²SCAN": -107}, "[1 -1 0]": {"HSE06": 9, "DD-r²SCAN": 11, "r²SCAN": 10}, "[1 0 -1]": {"HSE06": -102, "DD-r²SCAN": -105, "r²SCAN": -101}, "[1 0 1]": {"HSE06": -8, "DD-r²SCAN": -7, "r²SCAN": -7}, "[0 1 -1]": {"HSE06": -32, "DD-r²SCAN": -33, "r²SCAN": -32}, "[0 1 1]": {"HSE06": -29, "DD-r²SCAN": -28, "r²SCAN": -27}}}}, {"charge": 0, "net_spin_μB": 1, "structure_in_HSE06": {"point_group_within_0.04_Å": "1", "in_words": "One Cl has 4 Y at 2.52 to 2.75 Å and 2 O at 2.88 to 2.91 Å, and lies 0.35 Å from a site of O, which in the perfect crystal has 4 neighbours at a mean 2.28 Å. The host's other largest moves are Y by 0.46 Å and Y by 0.35 Å. The largest moments, in μB, are 0.27 on Y.", "nearest_atoms_Å": ["Cl 0.00 0.00 0.00", "Y -1.07 -2.05 -1.02", "Y -0.93 1.43 1.98", "Y 2.03 1.53 -0.69", "Y 1.45 -1.46 1.82", "O -2.01 -0.27 -2.05", "O 0.52 2.76 0.76"]}, "Bader_charges_and_volumes_in_HSE06": "Cl -0.79 e and 23.3 Å³", "elastic_dipole_eV": {"HSE06": [12.6, 15.0, 11.5, 3.1, 0.4, 4.5], "DD-r²SCAN": [13.1, 15.5, 11.9, 3.3, 0.4, 4.8], "r²SCAN": [12.6, 14.9, 11.4, 3.1, 0.5, 4.5]}, "relaxation_volume_Å3": {"HSE06": 14.0, "DD-r²SCAN": 13.8, "r²SCAN": 14.0}, "slopes_of_the_formation_energy": {"meV_per_%_of_biaxial_strain": {"(0 0 1)": {"HSE06": -164, "DD-r²SCAN": -168, "r²SCAN": -160}, "(0 1 0)": {"HSE06": -95, "DD-r²SCAN": -95, "r²SCAN": -91}, "(1 0 0)": {"HSE06": -141, "DD-r²SCAN": -143, "r²SCAN": -137}}, "meV_per_%_of_strain_under_uniaxial_stress": {"[1 1 0]": {"HSE06": -120, "DD-r²SCAN": -124, "r²SCAN": -119}, "[1 -1 0]": {"HSE06": -12, "DD-r²SCAN": -11, "r²SCAN": -10}, "[1 0 -1]": {"HSE06": -33, "DD-r²SCAN": -33, "r²SCAN": -31}, "[1 0 1]": {"HSE06": -43, "DD-r²SCAN": -44, "r²SCAN": -42}, "[0 1 -1]": {"HSE06": -19, "DD-r²SCAN": -19, "r²SCAN": -18}, "[0 1 1]": {"HSE06": -94, "DD-r²SCAN": -97, "r²SCAN": -92}}}}, {"charge": -1, "net_spin_μB": 2, "structure_in_HSE06": {"point_group_within_0.04_Å": "1", "in_words": "One Cl has 4 Y at 2.53 to 2.75 Å and 2 O at 2.89 Å, and lies 0.33 Å from a site of O, which in the perfect crystal has 4 neighbours at a mean 2.28 Å. The host's other largest moves are Y by 0.45 Å, Y by 0.41 Å and Y by 0.35 Å. The largest moments, in μB, are 0.28 on Y and 0.26 on Y.", "nearest_atoms_Å": ["Cl 0.00 0.00 0.00", "Y 1.02 -2.05 1.07", "Y 0.80 1.50 -2.01", "Y -2.05 1.52 0.73", "Y -1.49 -1.48 -1.77", "O 1.97 -0.28 2.10", "O -0.57 2.77 -0.62"]}, "Bader_charges_and_volumes_in_HSE06": "Cl -0.79 e and 23.5 Å³", "elastic_dipole_eV": {"HSE06": [14.8, 17.6, 14.6, -2.6, 0.1, -4.2], "DD-r²SCAN": [15.3, 18.2, 15.1, -2.8, 0.1, -4.4], "r²SCAN": [14.7, 17.4, 14.5, -2.6, 0.2, -4.2]}, "relaxation_volume_Å3": {"HSE06": 16.8, "DD-r²SCAN": 16.6, "r²SCAN": 16.7}, "relaxation_volume_with_the_Fermi_level_at_the_conduction_band_Å3": {"HSE06": 12.2, "DD-r²SCAN": 11.9, "r²SCAN": 12.4}, "slopes_of_the_formation_energy": {"meV_per_%_of_biaxial_strain": {"(0 0 1)": {"HSE06": -181, "DD-r²SCAN": -184, "r²SCAN": -176}, "(0 1 0)": {"HSE06": -122, "DD-r²SCAN": -122, "r²SCAN": -116}, "(1 0 0)": {"HSE06": -177, "DD-r²SCAN": -180, "r²SCAN": -171}}, "meV_per_%_of_strain_under_uniaxial_stress": {"[1 1 0]": {"HSE06": -22, "DD-r²SCAN": -22, "r²SCAN": -20}, "[1 -1 0]": {"HSE06": -123, "DD-r²SCAN": -127, "r²SCAN": -121}, "[1 0 -1]": {"HSE06": -48, "DD-r²SCAN": -48, "r²SCAN": -45}, "[1 0 1]": {"HSE06": -50, "DD-r²SCAN": -51, "r²SCAN": -49}, "[0 1 -1]": {"HSE06": -103, "DD-r²SCAN": -106, "r²SCAN": -100}, "[0 1 1]": {"HSE06": -40, "DD-r²SCAN": -39, "r²SCAN": -37}}}}], "levels": [{"transition": "(+1/0)", "above_the_valence_band_eV": {"HSE06": 4.91, "DD-r²SCAN": 5.64, "r²SCAN": 4.1}, "growth_of_its_distance_from_the_valence_band_meV_per_GPa": {"HSE06": 14, "DD-r²SCAN": 14, "r²SCAN": 13}, "growth_of_its_distance_from_the_conduction_band_meV_per_GPa": {"HSE06": 15, "DD-r²SCAN": 15, "r²SCAN": 14}}, {"transition": "(0/-1)", "above_the_valence_band_eV": {"HSE06": 5.18, "DD-r²SCAN": 5.92, "r²SCAN": 4.37}, "growth_of_its_distance_from_the_valence_band_meV_per_GPa": {"HSE06": 18, "DD-r²SCAN": 17, "r²SCAN": 17}, "growth_of_its_distance_from_the_conduction_band_meV_per_GPa": {"HSE06": 11, "DD-r²SCAN": 12, "r²SCAN": 10}}], "agreement_of_the_methods": "Each of the defect's volumes and slopes has 3 methods. Of the 35 that aren't close to zero, they agree on every sign, and their range is a median 5% of the largest size. They agree on the order of the charges' volumes. With r²SCAN in VASP at 600 eV, on the same lattice, elastic constants and k-points, the relaxation volume of the charge 0 is 14.0 Å³ against 14.0, which differs by 0% of the host's volume per atom. Its dipole's components change by up to 0.0 eV and its principal values by 0.0, of at most 19.4.", "series_in_HSE06": {"hydrostatic_pressure": {"volume_change_%": [-1.5, 0.0, 1.5], "pressure_GPa": [2.31, 0.0, -2.16], "band_gap_eV": [5.75, 5.685, 5.621], "charge_+1": {"change_in_formation_energy_meV": [166, 0, -164], "the_same_at_the_conduction_band_meV": [231, 0, -228], "mean_distance_from_Cl_to_its_4_nearest_Y_Å": [2.603, 2.614, 2.625]}, "charge_0": {"change_in_formation_energy_meV": [197, 0, -195], "mean_distance_from_Cl_to_its_4_nearest_Y_Å": [2.618, 2.63, 2.642]}, "charge_-1": {"change_in_formation_energy_meV": [236, 0, -232], "mean_distance_from_Cl_to_its_4_nearest_Y_Å": [2.631, 2.643, 2.656]}, "(+1/0)_above_the_valence_band_eV": [4.937, 4.906, 4.875], "(0/-1)_above_the_valence_band_eV": [5.218, 5.179, 5.141]}, "biaxial_strain_on_(0 0 1)_unless_another_is_named": {"strain_%": [-2.0, -1.0, 0.0, 1.0, 2.0], "stress_GPa": [-4.82, -2.34, 0.0, 2.22, 4.31], "volume_change_per_unit_strain": 1.02, "band_gap_eV": [5.732, 5.714, 5.685, 5.617, 5.537], "rise_of_the_valence_top_beyond_its_mean_slope_meV": [33, 13, 0, 23, 56], "charge_+1": {"plane": ["(1 0 0)", "(1 0 0)", null, "(0 1 0)", "(0 1 0)"], "change_in_formation_energy_meV": [176, 87, 0, -117, -227], "the_same_at_the_conduction_band_meV": [222, 116, 0, -185, -375], "mean_distance_from_Cl_to_its_4_nearest_Y_Å": [2.602, 2.608, 2.614, 2.623, 2.633]}, "charge_0": {"plane": ["(0 1 0)", "(0 1 0)", null, "(0 0 1)", "(0 0 1)"], "change_in_formation_energy_meV": [189, 95, 0, -164, -325], "mean_distance_from_Cl_to_its_4_nearest_Y_Å": [2.618, 2.623, 2.63, 2.64, 2.651]}, "charge_-1": {"plane": ["(0 1 0)", "(0 1 0)", null, "(0 0 1)", "(0 0 1)"], "change_in_formation_energy_meV": [221, 111, 0, -200, -402], "mean_distance_from_Cl_to_its_4_nearest_Y_Å": [2.63, 2.636, 2.643, 2.652, 2.663]}, "(+1/0)_above_the_valence_band_eV": [4.919, 4.913, 4.906, 4.859, 4.807], "(0/-1)_above_the_valence_band_eV": [5.212, 5.195, 5.179, 5.142, 5.102]}, "uniaxial_stress_along_[1 1 0]_unless_another_is_named": {"strain_%": [-1.0, 0.0, 1.0], "stress_GPa": [-1.86, 0.0, 1.8], "volume_change_per_unit_strain": 0.41, "band_gap_eV": [5.696, 5.685, 5.658], "rise_of_the_valence_top_beyond_its_mean_slope_meV": [5, 0, 8], "charge_+1": {"direction": ["[1 -1 0]", null, "[1 1 0]"], "change_in_formation_energy_meV": [-5, 0, -102], "the_same_at_the_conduction_band_meV": [5, 0, -129], "mean_distance_from_Cl_to_its_4_nearest_Y_Å": [2.614, 2.614, 2.621]}, "charge_0": {"direction": ["[1 -1 0]", null, "[1 1 0]"], "change_in_formation_energy_meV": [10, 0, -120], "mean_distance_from_Cl_to_its_4_nearest_Y_Å": [2.63, 2.63, 2.638]}, "charge_-1": {"direction": ["[1 1 0]", null, "[1 -1 0]"], "change_in_formation_energy_meV": [15, 0, -132], "mean_distance_from_Cl_to_its_4_nearest_Y_Å": [2.644, 2.643, 2.651]}, "(+1/0)_above_the_valence_band_eV": [4.921, 4.906, 4.887], "(0/-1)_above_the_valence_band_eV": [5.185, 5.179, 5.167]}}, "run_times": ["HSE06 relaxation and search for lower states of the perfect supercell, in our DFT code (160 atoms): 39 s on one H200.", "HSE06 relaxation and search for lower states, in our DFT code, 3 runs (160 atoms): 36 to 56 s each on one H200.", "HSE06 relaxations and searches for lower states under strain of the perfect supercell, in our DFT code, 5 runs (160 atoms): 63 to 134 s each on one H200.", "HSE06 relaxations and searches for lower states under strain of the perfect supercell, in our DFT code (160 atoms): 123 s on one H100.", "HSE06 relaxations and searches for lower states under strain, in our DFT code, 3 runs (160 atoms): 210 to 250 s each on one H200.", "DD-r²SCAN relaxation and search for lower states of the perfect supercell, in our DFT code (160 atoms): 51 s on one H200.", "DD-r²SCAN relaxation and search for lower states, in our DFT code, 3 runs (160 atoms): 51 to 81 s each on one H200.", "r²SCAN relaxation and search for lower states of the perfect supercell, in our DFT code (160 atoms): 117 s on 16 vCPUs (AMD EPYC).", "r²SCAN relaxation and search for lower states, in our DFT code, 3 runs (160 atoms): 127 to 910 s each on 16 vCPUs (AMD EPYC, Intel Xeon)."]}